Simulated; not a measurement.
{"formula": "Fr2RbAlCl6", "space_group": "Fm-3m", "property": "orbital make-up of the electronic states", "method": {"name": "r²SCAN+rVV10, with Löwdin's projections of the states", "program": "our DFT code", "known_error": "In our tests on 61 crystals, our DFT code and VASP agreed within 0.05 eV on a centre and 1 point on a share nine times in ten, but another choice of orbitals often changes a share by 10 to 60% of itself, and typically moves a centre by 0.1 eV, or by 0.3 for an early metal's d and 0.7 for a metal's p."}, "notes": ["Our DFT code projects the states on free atoms' orbitals, made orthogonal by Löwdin's method, and our own script averages over energy, so counts and shares are approximate.", "A shell's centre is the mean energy of the middle 80% of its filled states, over all its element's atoms, and its marks are the means around their 10% and 90% points. Its count includes its share of the bonds, so a formally empty shell has one too.", "Energies are from the valence-band top, and states are counted down to −17 eV. A shell may have gaps between its marks, so its centre is a mean and needn't be a level. Weight in a distant band can pull a mark far out, and the centre too.", "The shares of the highest filled and the lowest empty state are means over any states that are degenerate with them. Those within 0.3 eV can differ, since a flatter band nearby can outweigh that state.", "These states are calculated without spin–orbit coupling, which would split Rb 4p.", "The remaining notes are on the crystal's structure and ground state.", "Nearly all the compounds of Fr from which the hull is built are copies of like elements' compounds, so a missing competing phase is likelier than usual.", "The gap of a halide in r²SCAN+rVV10 is typically 25 to 35% too narrow, by our tests."], "caution": "Some of these results are doubtful; see the notes after them.", "structure": {"cell": {"a": 10.78}, "sites": [["Fr", "8c", 0.25, 0.25, 0.25], ["Rb", "4a", 0, 0, 0], ["Al", "4b", 0.5, 0.5, 0.5], ["Cl", "24e", 0.2839, 0, 0]], "relaxed_in": "r²SCAN+rVV10", "starting_structure": "a guess, made by putting other elements into another crystal's structure, with its cell estimated from like compounds, by learned potentials and a fit to DFT's volumes"}, "values": {"filled_shells": {"Rb 4p": {"electrons_per_atom": 6.0, "centre_eV": -8.63, "lower_mark_eV": -8.7, "upper_mark_eV": -8.4}, "Al 3p": {"electrons_per_atom": 1.6, "centre_eV": null, "lower_mark_eV": null, "upper_mark_eV": -2.6}, "Cl 3p": {"electrons_per_atom": 5.6, "centre_eV": -1.19, "lower_mark_eV": -3.1, "upper_mark_eV": -0.2}}, "shares_within_0.3_eV_of_the_valence_band_top_percent": {"Cl 3p": 99, "the rest": 1}, "shares_within_0.3_eV_of_the_conduction_band_bottom_percent": {"Cl 3p": 6, "the rest": 94}, "shares_of_the_highest_filled_state_percent": {"Cl 3p": 100}, "shares_of_the_lowest_empty_state_percent": {"Cl 3p": 4, "the rest": 96}}, "ground_state": {"method": "r²SCAN+rVV10", "program": "our DFT code", "energy_above_hull_meV_per_atom": 4, "magnetic_order": "none"}, "notes_on_the_results": {"notes": ["Part of Al 3p lies far down, among the s bands, which pull its lower mark down to −13.6 eV, and can pull its centre too, which comes out at −7.89 eV, so neither is given as a value.", "The highest energy at which Rb 4p holds most of the states is −8.60 eV, and the next band begins 3.35 eV above that.", "The rest of the states lies in shells that aren't named, such as most elements' outer s, or in no orbital, as between the atoms. At the conduction-band bottom it is so large that the named shells are a poor description. Most metals' empty p shells aren't projected on, so their neighbours' counts and shares take in part of that weight."]}, "run_times": {"this_property": ["Our DFT code, r²SCAN+rVV10 single point with density of states (10 atoms, 4×4×4 k-mesh, 9×9×9 k-mesh for the density of states): 17 s on 16 vCPUs (Intel Xeon)."]}}